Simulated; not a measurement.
{"formula": "Au2B2SeS3", "space_group": "C2", "property": "elastic stiffness", "method": {"name": "r²SCAN, from the stresses under small strains with the atoms relaxed, at 0 K", "program": "dft", "known_error": "In our tests of r²SCAN on semiconductors and insulators without moments, the bulk modulus was typically 6% from the measured one (167 crystals), and the shear modulus 4%, mostly too high (57)."}, "notes": ["The values leave out spin–orbit coupling.", "The remaining notes are on the crystal's structure and ground state.", "The gap in r²SCAN is typically 20 to 30% too narrow, by our tests.", "With spin–orbit coupling a gap in r²SCAN is usually too narrow, so it needn't be nearer the real one than the gap without."], "caution": "Some of these results are doubtful; see the notes after them.", "structure": {"cell": {"a": 10.581, "b": 5.369, "c": 5.576, "beta": 122.32}, "sites": [["Au", "4c", 0.1214, 0, 0.8038], ["B", "4c", 0.1324, 0.5211, 0.3888], ["Se", "2a", 0, 0.7155, 0], ["S", "2b", 0, 0.3689, 0.5], ["S", "4c", 0.2295, 0.2528, 0.3184]], "relaxed_in": "r²SCAN", "starting_structure": "a guess, made by putting other elements into a known structure and scaling its cell"}, "values": {"bulk_modulus_GPa": null, "shear_modulus_GPa": null, "young_modulus_GPa": null, "poisson_ratio": null, "elastically_stable": null, "elastic_constants_GPa": null, "density_g_per_cm3": 7.33}, "ground_state": {"method": "r²SCAN", "program": "dft", "energy_above_hull_meV_per_atom": 252, "magnetic_order": "none"}, "notes_on_the_results": {"notes": ["A strain of about 1% moves atoms by up to 0.67 Å, and that cell ends about 16 meV per atom below the relaxed crystal. So the crystal is unstable, or only a small barrier keeps it from a lower structure, and there are no reliable elastic constants. Atoms of the site Au move furthest, one of them roughly along [122], under the strain ε₂ = +1%, ε₄ = −1.5%, ε₆ = +0.1% (x along a and y in the plane of a and b).", "A linear fit to the stresses all the same gives, in GPa, C₁₁ = 177, C₁₂ = 69.1, C₁₃ = 50.5, C₂₂ = 119, C₂₃ = 60.3, C₃₃ = 130, C₄₄ = 19.0, C₅₅ = 35.4, C₆₆ = −125, C₁₅ = −26.9, C₂₅ = 16.3, C₃₅ = 0.4, C₄₆ = −103 (atoms relaxed under strains of about 1%, x along a and y in the plane of a and b). By those the crystal would be mechanically unstable, but such a fit can't show that it is. These numbers may be far off, and don't count as results.", "That fit includes the lower structure's stress, so its numbers aren't this crystal's.", "The remaining notes are on the crystal's structure and ground state.", "The crystal's relaxation moved far from the starting structure.", "Started from a learned potential's guess instead, DFT relaxes the crystal into another form, with space group C2 and 16.65 Å³ per atom, which is 5 meV per atom lower, and which the energy above the hull doesn't count."]}, "run_times": {"this_property": ["r²SCAN relaxation in a fixed cell for the elastic constants, 8 runs (8 atoms, 144 k-points): from 8 s (5 steps) to 33 s (10 steps) on 16 vCPUs (AMD EPYC), summing to 2.7 min."]}}